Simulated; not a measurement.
{"title": "Ge (adatom) + Si (top layer) → Ge (top layer) + Si (adatom), on Si(001)-2×1, strained by −1.5% in its plane", "sort": "incorporation of an adatom", "process": "epitaxy on Si from the vapour, or its doping, pretreatment or contamination", "equation": "Ge (adatom) + Si (top layer) → Ge (top layer) + Si (adatom)", "surface": "Si(001)-2×1, strained by −1.5% in its plane: rows of dimers, eight to a cell. It is clean.", "series": [{"series": "incorporation of an adatom, as the strain changes (dopant: Ge; crystal: Si; face: (001)-2×1; cover: none)", "what_changes": "the strain", "here": "strained by −1.5% in its plane"}, {"series": "incorporation of an adatom, as the dopant changes (crystal: Si; face: (001)-2×1; cover: none; strain: strained by −1.5% in its plane)", "what_changes": "the dopant", "here": "Ge"}], "method": {"slab": "The slab has 7 atomic layers, and was built, before its strain, at the bulk's r²SCAN+rVV10 lattice constants. Its lowest two layers are held, as is the underside's ending of H. The top's reconstruction and cover were chosen, and weren't tested against others. For this record DFT relaxed all but the 64 held atoms of the slab's 145 (GeSi₁₁₂H₃₂), in a periodic cell of 15.14 by 15.14 Å at 90° (2.29 nm²) that is 25 Å high.", "dft": "Plane-wave PAW DFT in our DFT code, with a cutoff of 510 eV (around which the plane waves fade out), the single k-point (0.25, 0.25), Gaussian smearing of 0.02 eV and a dipole correction. Structures were converged on r²SCAN+rVV10's own forces, to 0.03 eV/Å unless a doubt says otherwise, by our optimiser, in which a learned potential only chooses the next point. Each energy is then a single point with a search for lower electronic states, magnetic ones included. The values in HSE06-D3(BJ), rev-vdW-DF2 and RPBE are such single points on r²SCAN+rVV10's structures, and not those methods' own minima or saddles. RPBE has no dispersion term, so can put a state that dispersion binds, as it does a large adsorbed molecule, far too high.", "search": "Where a state's sites or forms were searched, that was done with the potential PET-MAD (PET-MAD-S 1.6, learned from r²SCAN without spin), with D3(BJ) added. DFT relaxed the lowest few, and its lowest is given, passing over any that were seen to have split or swapped atoms. A lower form may exist."}, "known_errors": ["This sort of energy hasn't been checked against measurements.", "On our structures, mostly of non-metals, VASP's single points repeated 133 of r²SCAN+rVV10's barriers to 0.008 eV on average (1% of their mean size), and 159 reaction energies to 0.012 eV (1%). A finer k-mesh moved such values by under 0.01 eV on average (under 1%), and by 0.17 eV at most.", "Energies are electronic ones, extrapolated to no smearing, with no zero-point, thermal or entropy terms and no spin–orbit coupling. They hold for this slab and coverage, and the slab's size wasn't varied for this case."], "values": [{"quantity": "incorporation energy", "definition": "The change in energy as an adatom of Ge and one Si atom of the top layer swap roles, which is negative where that is favoured. Each adatom is in the lowest place that was found near the site. No path between the two was calculated.", "eV": {"r²SCAN+rVV10": 0.02, "HSE06-D3(BJ)": 0.05, "rev-vdW-DF2": 0.05, "RPBE": 0.06}, "agreement": "The slab's 3 methods with dispersion agree on the sign, and span 0.03 eV."}], "notes": ["HSE06-D3(BJ)'s values are less sure, since the program warned of the state “Ge as an adatom” and the state “Ge in the top layer, and the Si atom that it displaced as an adatom nearby” (dispersion reference change)."], "states": {"about": "All of these are r²SCAN+rVV10's, unless a key names another method. An atom's number is its place in the cell, and a bonded neighbour is any atom within about 1.3 times the sum of the covalent radii, which at a saddle can be a mere contact. Bader's charges are left out where their basins were doubtful, and on a slab with covalent bonds between like atoms, where their signs can mislead. Löwdin's are on another scale, and are too positive by the electrons that their orbitals miss, as their mean shows. A slab's gap and edges are those of the whole thin slab at its k-points, surface states and underside included, so they aren't the material's own. Those points omit Γ, so they can overstate even the slab's gap, and serve only to compare states. The dipole is the whole cell's, and is positive where its positive end is on top.", "each": [{"state": "Ge as an adatom", "formula": "GeSi₁₁₂H₃₂", "forms_relaxed_by_dft": 8, "bonded_neighbours_Å": {"Ge145": "Si8 2.43, Si12 2.48, Si24 2.51", "Si11": "Si23 2.29, Si27 2.30, Si12 2.35"}, "loewdin_charges_e": {"Ge145": 0.01, "Si11": 0.24, "mean of all atoms": 0.04}, "gap_eV": {"r²SCAN+rVV10": 0.61, "HSE06-D3(BJ)": 0.97}, "band_edges_from_the_vacuum_eV": {"r²SCAN+rVV10": {"highest_filled": -5.24, "lowest_empty": -4.63}, "HSE06-D3(BJ)": {"highest_filled": -5.39, "lowest_empty": -4.42}}, "dipole_e_Å": -0.24, "positions_Å": "Si8 10.46 3.91 15.10; Si11 8.39 7.52 14.59; Si12 10.67 7.45 15.17; Si23 7.58 5.50 13.87; Si24 11.31 5.70 13.66; Si27 7.64 9.58 13.89; Ge145 11.97 5.54 16.07"}, {"state": "Ge in the top layer, and the Si atom that it displaced as an adatom nearby", "formula": "GeSi₁₁₂H₃₂", "forms_relaxed_by_dft": 8, "bonded_neighbours_Å": {"Si145": "Si12 2.35, Si16 2.38, Si28 2.41", "Ge11": "Si27 2.43, Si23 2.45, Si12 2.48"}, "loewdin_charges_e": {"Si145": 0.01, "Ge11": -0.17, "mean of all atoms": 0.04}, "gap_eV": {"r²SCAN+rVV10": 0.61, "HSE06-D3(BJ)": 0.98}, "band_edges_from_the_vacuum_eV": {"r²SCAN+rVV10": {"highest_filled": -5.25, "lowest_empty": -4.64}, "HSE06-D3(BJ)": {"highest_filled": -5.41, "lowest_empty": -4.43}}, "dipole_e_Å": -0.25, "positions_Å": "Ge11 8.04 7.58 15.52; Si12 10.49 7.73 15.11; Si16 10.66 11.22 15.16; Si23 7.65 5.80 13.90; Si27 7.57 9.30 13.86; Si28 11.33 9.48 13.64; Si145 11.93 9.37 15.97"}]}, "run_times": ["relaxations with the learned potential PET-MAD and D3(BJ), 2 runs (145 atoms): 340 to 412 s each on 8 vCPUs (AMD EPYC).", "r²SCAN+rVV10 relaxation in our DFT code, with the learned potential PET-MAD choosing the steps, 16 runs (145 atoms): 53 to 126 s each on 16 vCPUs (AMD EPYC).", "r²SCAN+rVV10 single point in our DFT code, with a search for lower electronic states, 16 runs (145 atoms): 129 to 283 s each on 16 vCPUs (AMD EPYC, Intel Xeon).", "rev-vdW-DF2 single point in our DFT code, with a search for lower electronic states, 2 runs (145 atoms): 61 to 63 s each on 16 vCPUs (AMD EPYC).", "RPBE single point in our DFT code, with a search for lower electronic states, 2 runs (145 atoms): 47 to 61 s each on 16 vCPUs (AMD EPYC).", "HSE06-D3(BJ) single point in our DFT code, with a search for lower electronic states, 2 runs (145 atoms): 20 to 23 s each on one H200."]}